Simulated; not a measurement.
{"reaction": "WH2Cp2 + O → WHCp2 + OH", "what": "Abstraction in the gas: O takes H from W.", "abbreviations": {"Cp": "cyclopentadienyl, C5H5"}, "about": "One reaction of two uncharged molecules in the gas. The first is a precursor for atomic layer or chemical vapour deposition, a fragment of one or the product of its earlier exchanges, and the other a co-reactant, etchant, by-product or radical that it may meet. Such reactions run where doses overlap, and are only analogues of those on a surface. The reaction was listed by rule, so the same pair may react faster in another way, and its molecules may never have been made. Each is taken as a monomer, though some, such as BH3 and many of Al's, dimerise. Formulas show which atoms are joined, and no multiple bonds.", "method": {"program": "PySCF 2.15.1, in Gaussian basis sets with density fitting. Elements beyond Kr have scalar-relativistic core potentials, and lighter ones no relativity.", "search": "The learned potential OrbMol-v2 searched each molecule's shapes, conformers and spins. It sought the path from random guesses with the bonds half made, and by drawing the free molecules together, and followed each saddle down on both sides. Isomers of one complex are taken to interconvert freely.", "structures": "The lowest few forms of each molecule and the lowest path's saddles were relaxed in ωB97X-D3(BJ), in def2-TZVP with def2-SVP on C and H. So were that path's intermediates, and the reactants' complex and the deepest one where the potential binds them by over 34 kJ/mol, in one whole spin. That functional also gave the harmonic vibrations (by finite differences), the dipoles, the Mayer bond orders and the Hirshfeld charges, whose free atoms are spherical, spin-restricted Hartree–Fock ones.", "energies": "Single points on those structures in def2-TZVPD, with no counterpoise correction. ωB97M-V is the main method, and each molecule has the spin that is lowest in it. Open shells are unrestricted, and so is a singlet saddle, pair's complex or molecule with a partly filled d shell, where ωB97X-D3(BJ) finds that lower. Those states were tested for stability only in that functional, from which the others start. The d⁰ molecules of Cr, Ru and Os were tested too, unless a doubt says otherwise, but are taken as open shells only where all four functionals prefer that by 8 kJ/mol or more, since exact exchange favours it. Other singlet molecules are restricted and untested. r²SCAN has no exact exchange, and usually puts barriers too low. Spin–orbit coupling is left out, but for the levels of free O, OH and halogen atoms, which are from separate first-order PBE0 runs in our DFT code.", "thermal_terms": "Ideal gases at 1 bar, of rigid rotors with unscaled harmonic vibrations, each in one conformer. The entropy of modes under about 100 cm⁻¹ is damped by Grimme's formula. All the methods share these terms.", "rates": "Transition-state theory from the free reactants over each saddle, with Eckart's tunnelling. That is in series with their meeting, as hard spheres 5 Å across, and with the products' parting, by detailed balance with such a meeting (or for a single product, with its falling apart at kT/h). They're forward rates, in the limit of high pressure, with any complex in a steady state. An error of 10 kJ/mol changes one eightfold at 300 °C. The shared entropies' error can be tenfold too, and isn't in the spread."}, "known_errors": ["Against measurements on small molecules, ωB97M-V missed three of our five marks. Its reaction enthalpies are off by 7 kJ/mol on average (8%) in 27 cases with no transition metal, which passed, and by 20 (24%) in 14 with one, which missed. Its 16 rates of abstraction are off threefold on average, which passed. Its 12 other rates are off twentyfold, and their changes between like cases by 106%, which missed. The worst are its only two of transition metals: Ti(NMe2)4 with NH3 is ten million times too slow, for no known reason, and Fe(CO)4 with H2, which changes spin, 20,000 times too fast. Its 20 activation energies are off by 7 kJ/mol (42%), which missed. In that order CCSD(T), which lacks that Ti case, is off by 6%, 16%, elevenfold, eightfold and 21%. Four more cases have no calculated rate. Nearly all the rates are of silanes and germanes, and none is of Mo, W, Ru, Rh or Ir, nor of an exchange between centres, a silylation, an addition to an oxo or a transfer of O.", "In 47 random cases with a rate, most of them small, a separate search from other random starts gave one over ten times higher in 1 (2%), by 300,000 times, and over ten times lower in 2.", "DFT refines only the potential's lowest saddle for a stage, unless that fails. "], "molecules": {"WH2Cp2": {"spin": "singlet", "reacting_bonds": ["W–H 1.70 Å, order 0.90"], "charges_e": ["W +0.17"], "dipole_D": 1.55, "symmetry_number": 2}, "O": {"spin": "triplet", "dipole_D": 0.0, "symmetry_number": 1}, "WHCp2": {"spin": "doublet", "charges_e": ["W +0.20"], "dipole_D": 1.03, "symmetry_number": 2}, "OH": {"spin": "doublet", "reacting_bonds": ["O–H 0.98 Å, order 0.99"], "charges_e": ["O -0.17"], "dipole_D": 1.75, "symmetry_number": 1}}, "reaction_enthalpy_at_298_K_kJ_mol": {"ωB97M-V": -127.0, "PW6B95-D3(BJ)": -120.7, "PBE0-D3(BJ)": -126.6, "r²SCAN-D4": -133.9, "range": "13.2 kJ/mol, 10% of their mean size", "signs": "agree"}, "of_which_zero_point_kJ_mol": -3.9, "reaction_entropy_at_298_K_J_mol_K": 32.9, "ωB97M-V_reaction_free_energy_at_1_bar_kJ_mol": {"100 °C": -139.1, "200 °C": -142.1, "300 °C": -145.1, "400 °C": -148.1}, "paths": [{"whole_spin": "triplet", "tries": 208, "path": "The lowest found. A lower one may exist.", "stages": [{"saddle_between": "the reactants' complex and the products' complex, by descents on the potential, whose saddle is like this one", "imaginary_mode_cm-1": "1119i", "enthalpy_over_the_free_reactants_at_298_K_kJ_mol": {"ωB97M-V": -161.1, "PW6B95-D3(BJ)": -165.3, "PBE0-D3(BJ)": -168.1, "r²SCAN-D4": -210.6, "range": "49.5 kJ/mol, 28% of their mean size", "signs": "agree"}, "of_which_zero_point_kJ_mol": -5.9, "entropy_at_298_K_J_mol_K": -97.3, "parting": ["W–H 1.72 Å, order 0.65"], "forming": ["O–H 1.48 Å, order 0.28"], "other_bonds_between_the_two": ["W–O 1.89 Å, order 1.40"], "charge_on_the_first_reactants_atoms_e": 0.34, "spin_on_them": 1.39, "structure_Å": "W 0.00 0.00 0.00; C 0.45 1.07 -2.03; H 0.07 2.09 -2.14; C -0.24 -0.13 -2.35; H -1.23 -0.20 -2.80; C 0.62 -1.22 -2.05; H 0.37 -2.27 -2.19; C 1.83 -0.71 -1.53; H 2.68 -1.30 -1.19; C 1.72 0.71 -1.50; H 2.46 1.40 -1.11; C 1.14 -2.26 1.28; H 2.17 -2.61 1.17; C 0.72 -1.13 2.05; H 1.35 -0.53 2.70; C -0.69 -1.00 1.93; H -1.33 -0.35 2.52; C -1.10 -1.95 0.94; H -2.13 -2.14 0.64; C 0.03 -2.75 0.59; H 0.02 -3.56 -0.14; H -0.86 1.31 0.70; H -1.64 0.15 -0.37; O 0.58 1.53 0.94"}], "lowest_complexes_found": [{"what": "the products' complex", "enthalpy_over_the_free_reactants_at_298_K_kJ_mol": {"ωB97M-V": -348.8, "PW6B95-D3(BJ)": -334.5, "PBE0-D3(BJ)": -337.2, "r²SCAN-D4": -366.5, "range": "32.0 kJ/mol, 9% of their mean size", "signs": "agree"}, "entropy_at_298_K_J_mol_K": -90.1, "parting": ["W–H 2.54 Å, order 0.04"], "forming": ["O–H 0.96 Å, order 0.94"], "other_bonds_between_the_two": ["W–O 1.97 Å, order 1.12"], "charge_on_the_first_reactants_atoms_e": 0.37, "spin_on_them": 1.88}]}], "rates": {"°C": [100, 200, 300, 400], "log10_rate_constant_cm3_per_molecule_and_s": {"ωB97M-V": [-9.2, -9.2, -9.2, -9.1], "PW6B95-D3(BJ)": [-9.2, -9.2, -9.2, -9.1], "PBE0-D3(BJ)": [-9.2, -9.2, -9.2, -9.1], "r²SCAN-D4": [-9.2, -9.2, -9.2, -9.1], "range": [0.0, 0.0, 0.0, 0.0]}, "ωB97M-V_log10_chance_per_collision": [0.0, 0.0, 0.0, 0.0], "ωB97M-V_limited_at_300_°C_by": "the reactants' meeting, so this is only a ceiling, and the need to line up can make the real rate far lower", "ωB97M-V_tunnelling_factor_at_the_highest_saddle": [1.0, 1.0, 1.0, 1.0]}, "doubts": ["An open 5d shell has strong spin–orbit coupling, which is left out, and can move these energies by tens of kJ/mol.", "Some of these results are doubtful; see the notes after them."], "notes_on_the_results": {"doubts": ["In DFT a triplet complex of the two, or a descent from their saddle, relaxed to a form with a new H–H bond, which isn't listed. So the pair may lose H2 instead of giving these products.", "Its highest saddle lies below the free reactants in electronic energy, where transition-state theory overstates the rate. No barrier was sought on the way into the complex before it.", "At 100 °C and 1 bar a complex's free energy in ωB97M-V is 176 kJ/mol under both the free reactants' and the products'. So once collisions have cooled it the pair can be held there, and the products may come far more slowly than this rate, which counts only free reactants."]}, "run_times": ["search over shapes, conformers and spins, with the learned potential OrbMol-v2, 3 runs (2 to 23 atoms): 9 to 240 s each on 4 vCPUs (AMD EPYC, Intel Xeon).", "ωB97X-D3(BJ) relaxations and vibrations, and single points in four functionals, in PySCF, 2 runs (22 to 23 atoms): 2,770 to 3,398 s each on 8 vCPUs (AMD EPYC, Intel Xeon).", "ωB97X-D3(BJ) relaxations and vibrations, and single points in four functionals, in PySCF, 2 runs (1 to 2 atoms): 5 to 7 s each on 4 vCPUs (AMD EPYC).", "search for a reaction's path, with the learned potential OrbMol-v2, 2 runs (24 atoms): 738 to 794 s each on 16 vCPUs (Intel Xeon).", "ωB97X-D3(BJ) saddle search and vibrations, and single points in four functionals, in PySCF (24 atoms): 3,857 s on 8 vCPUs (AMD EPYC).", "ωB97X-D3(BJ) relaxation of a complex, its vibrations, and single points in four functionals, in PySCF (24 atoms): 5,006 s on 8 vCPUs (AMD EPYC).", "ωB97X-D3(BJ) relaxation of a complex, in PySCF (24 atoms): 4,526 s on 8 vCPUs (AMD EPYC)."]}